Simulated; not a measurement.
{"material": "P-3m1 SnSe₂(0001) on R-3m RbYS₂(11-20)", "family": "junctions of semiconductors and insulators", "design": {"substrate": "RbYS2", "film": "SnSe2", "fit": 1}, "method": "One abrupt interface between two stoichiometric slabs in vacuum, at 0 K, with the film strained to the substrate. Indices are on the axes of each space group's standard setting. Each crystal was relaxed beforehand in r²SCAN+rVV10 in VASP. The learned potential PET-MAD ranked its faces and endings, and with D3 chose the arrangement, and but for magnetic metals and some other magnets set the film's thinning and inner displacements and each slab's far face, which DFT holds as they are. r²SCAN+rVV10 in our DFT code (PAW, 480 eV, dipole correction) relaxed up to 6 Å on each side of the interface, and the same atoms of each slab alone, for up to three pairs of endings. The values are those of the pair with the highest work of separation less the cost of its two cuts, which is the potential's less what the bare slabs gain in DFT. Band edges are those of the unstrained bulk crystals in HSE06, plus any spin–orbit shift from r²SCAN in VASP, lined up by the atoms' potentials in each slab's middle, and followed to the interface along any field there.", "check_against_measurements": {"summary": "The valence offsets were compared with published measurements on 103 pairs, whatever face was measured, and the conduction offsets on 40, many of them derived from measured gaps. They were 0.91 and 0.93 eV off (root mean square). Half of the valence offsets were within 0.38 eV, but 19 missed by over 1 eV, and the worst by 3.9 eV. Sorted afterwards, those with a face that is said to be made neutral by a partly filled plane, or with a warning of a field, did no better than predicting no change, and those with a gap of over 6 eV were about 1.2 eV off. The work and the dipole are unchecked. About a fifth of the library was added after this comparison: most of its magnets, ordered alloys and semimetals, every crystal of over 24 atoms, and those with Pr, Nd or a noble gas.", "properties": {"valence offset": {"bar": "missed, with a mean error in a change of 0.92 eV, against a bar of 0.35 and 1.76 for predicting no change", "least_change_taken_as_resolved": "0.95 eV"}, "conduction offset": {"bar": "missed, with a mean error in a change of 0.70 eV, against a bar of 0.35 and 1.42 for predicting no change", "least_change_taken_as_resolved": "0.95 eV"}}}, "known_limit": "Our DFT code often warns that a k-mesh, which is shifted off Γ, lacks the crystal's symmetry. For 107 bulk crystals with that warning, the HSE06 gaps were within 0.1 eV of VASP's. Its effect on the slabs is untested.", "warnings": ["Nothing tests how far the two crystals would react in time, or whether this interface could be grown. Other faces, endings or oxygen contents can give very different values."], "substrate": {"formula": "RbYS2", "space_group": "R-3m", "lattice_lengths_A": [4.047, 4.047, 22.85], "face": "(11-20)", "cells_in_the_ending": 1, "outer_planes_before_relaxing": "RbYS₂, RbYS₂ at 2.0 Å", "on_the_relaxed_bare_face": "each element's outermost atom lies at a depth of 0.0 Å for Rb, 0.3 Å for S and 0.7 Å for Y", "hse06_gap_eV": 3.22, "r2scan_rvv10_gap_without_spin_orbit_coupling_eV": 2.65, "spin_orbit_coupling_included": true, "bare_ionisation_energy_eV": 5.29, "bare_electron_affinity_eV": 2.07}, "film": {"formula": "SnSe2", "space_group": "P-3m1", "lattice_lengths_A": [3.835, 3.835, 6.22], "face": "(0001)", "cells_in_the_ending": 1, "outer_planes_before_relaxing": "Se, Sn at 1.6 Å", "on_the_relaxed_bare_face": "each element's outermost atom lies at a depth of 0.0 Å for Se and 1.5 Å for Sn", "note": "The lattice lengths are the unstrained crystal's, and the bare levels the strained film's.", "hse06_gap_eV": 1.27, "r2scan_rvv10_gap_without_spin_orbit_coupling_eV": 0.89, "spin_orbit_coupling_included": true, "bare_ionisation_energy_eV": 6.53, "bare_electron_affinity_eV": 5.26}, "fit": "8 cells of SnSe₂(0001) on 2 of RbYS₂(11-20), with [11-20] along [1-10-1], in 106.8 Å² and 168 atoms; the film is strained by +4.0% and +0.8% in the plane and −2.1% along its normal", "values": {"valence_offset_eV": -0.36, "conduction_offset_eV": -2.31, "work_of_separation_J_per_m2": 0.33, "shortest_distance_across_A": 3.18, "interface_dipole_eV": 0.88, "alignment": "staggered (type II), with the lower conduction edge in SnSe₂ and the higher valence edge in RbYS₂"}, "standard_errors": {}, "definitions": {"valence_offset_eV": "The film's valence edge less the substrate's.", "conduction_offset_eV": "The film's conduction edge less the substrate's.", "work_of_separation_J_per_m2": "The energy to part the interface into two relaxed slabs, with the film still strained.", "shortest_distance_across_A": "The shortest distance between an atom of the substrate and one of the film.", "interface_dipole_eV": "How far joining raises the film's levels against the substrate's, from where a common vacuum level puts them."}, "search": ["the learned potential PET-MAD, with D3's dispersion, relaxed 32 placings, and has a work of separation of 0.43 J/m² for this one", "RbYS₂ ends, before relaxing and in one cell of its face, in RbYS₂, RbYS₂ at 2.0 Å", "SnSe₂ ends, before relaxing and in one cell of its face, in Se, Sn at 1.6 Å"], "other_endings": [], "bonding": "shortest distance across 3.18 Å (Se–Rb, the film's atom first); contacts within 1.17 times their covalent radii and 0.7 Å of both atoms' shortest: Se–Rb 2.8 per nm² at 3.18–3.43 Å, Se–Y 1.9 per nm² at 3.24–3.25 Å", "structure": {"cell_A": [[2.337, 7.617, 0.0], [-11.684, 7.617, 0.0], [0.0, 0.0, 53.76]], "symbols": "Rb Y S S Rb Y S S Rb Y S S Rb Y S S Rb Y S S Rb Y S S Rb Y S S Rb Y S S Rb Y S S Rb Y S S Rb Y S S Rb Y S S Rb Y S S Rb Y S S Rb Y S S Rb Y S S Rb Y S S Rb Y S S Se Sn Se Se Sn Se Se Sn Se Se Sn Se Se Sn Se Se Sn Se Se Sn Se Se Sn Se Se Sn Se Se Sn Se Se Sn Se Se Sn Se Se Sn Se Se Sn Se Se Sn Se Se Sn Se Se Sn Se Se Sn Se Se Sn Se Se Sn Se Se Sn Se Se Sn Se Se Sn Se Se Sn Se Se Sn Se Se Sn Se Se Sn Se Se Sn Se Se Sn Se Se Sn Se Se Sn Se Se Sn Se", "substrate_atoms": 72, "positions_from_the_learned_potential_A": [[0.0, 0.0, 6.5], [-2.33, 3.81, 7.2], [-2.16, 10.02, 6.78], [-0.17, 5.22, 6.78], [-1.17, 7.62, 8.75], [-10.51, 11.43, 8.7], [-1.12, 2.25, 8.88], [-3.56, 5.37, 8.88], [-11.68, 7.62, 10.89], [-2.34, 3.81, 10.94], [-2.33, 9.98, 10.86], [-0.01, 5.26, 10.86], [-1.17, 7.62, 12.89], [1.17, 3.81, 12.89], [-1.17, 2.33, 12.89], [-3.51, 5.28, 12.89], [2.34, 7.62, 14.92], [-2.34, 3.81, 14.92], [-2.34, 9.95, 14.92], [-0.0, 5.28, 14.92], [-1.17, 7.62, 16.94], [1.17, 3.81, 16.94], [-1.17, 2.33, 16.94], [-3.51, 5.28, 16.94], [-9.35, 15.23, 18.95], [-2.34, 3.81, 18.96], [-2.33, 9.96, 18.92], [-0.0, 5.27, 18.93], [-1.18, 7.59, 21.04], [1.17, 3.81, 21.11], [-1.16, 2.29, 20.96], [-3.51, 5.31, 20.99], [-4.66, 7.6, 23.22], [-2.35, 3.76, 22.83], [-2.22, 9.95, 22.9], [-0.16, 5.23, 22.93], [-4.67, 7.62, 6.5], [-7.01, 11.43, 7.2], [-9.17, 10.02, 6.78], [-7.18, 5.22, 6.78], [-8.18, 7.62, 8.75], [-5.84, 3.81, 8.7], [-5.79, 9.87, 8.88], [-8.23, 12.98, 8.88], [-4.67, 7.62, 10.89], [-7.01, 11.43, 10.94], [-9.34, 9.98, 10.86], [-7.02, 5.26, 10.86], [-8.18, 7.62, 12.89], [-3.51, 11.42, 12.89], [-5.84, 9.95, 12.89], [-8.18, 12.9, 12.89], [-4.67, 7.62, 14.92], [-7.01, 11.42, 14.92], [-9.35, 9.95, 14.92], [-7.01, 5.28, 14.92], [-8.18, 7.62, 16.94], [-3.51, 11.42, 16.94], [-5.84, 9.95, 16.94], [-8.18, 12.9, 16.94], [-4.67, 7.62, 19.02], [-7.0, 11.42, 18.96], [-9.34, 9.96, 18.93], [-7.02, 5.27, 18.92], [-8.17, 7.65, 21.05], [-3.51, 11.43, 21.1], [-5.83, 9.93, 21.0], [-8.18, 12.95, 20.95], [-11.67, 7.61, 22.96], [-7.0, 11.48, 22.83], [-9.2, 10.03, 22.95], [-7.13, 5.29, 22.89], [-10.14, 9.23, 47.26], [-8.48, 10.81, 45.72], [1.06, 3.83, 44.18], [-10.12, 9.24, 41.24], [-8.47, 10.82, 39.69], [1.08, 3.84, 38.15], [-10.12, 9.24, 35.14], [-8.47, 10.82, 33.6], [1.08, 3.84, 32.05], [-10.09, 9.26, 29.12], [-8.47, 10.81, 27.53], [1.1, 3.89, 26.01], [-1.09, 4.47, 47.26], [0.57, 6.05, 45.72], [-1.56, 6.69, 44.18], [-1.07, 4.48, 41.24], [0.59, 6.06, 39.69], [-1.55, 6.7, 38.15], [-1.07, 4.48, 35.14], [0.59, 6.06, 33.6], [-1.55, 6.7, 32.05], [-1.09, 4.52, 29.12], [0.6, 6.05, 27.6], [-1.54, 6.74, 25.97], [-3.72, 7.32, 47.26], [-2.05, 8.91, 45.72], [-4.19, 9.54, 44.18], [-3.7, 7.33, 41.24], [-2.04, 8.92, 39.69], [-4.18, 9.56, 38.15], [-3.7, 7.33, 35.14], [-2.04, 8.92, 33.6], [-4.18, 9.56, 32.05], [-3.69, 7.35, 29.1], [-2.05, 8.89, 27.52], [-4.21, 9.54, 25.98], [-6.34, 10.18, 47.26], [-4.68, 11.77, 45.72], [-6.82, 12.4, 44.18], [-6.33, 10.19, 41.24], [-4.67, 11.78, 39.69], [-6.8, 12.41, 38.15], [-6.33, 10.19, 35.14], [-4.67, 11.78, 33.6], [-6.8, 12.41, 32.05], [-6.33, 10.21, 29.07], [-4.67, 11.74, 27.5], [-6.86, 12.34, 25.94], [-8.97, 13.04, 47.26], [-9.65, 7.01, 45.72], [2.23, 7.64, 44.18], [-8.96, 13.04, 41.24], [-9.63, 7.02, 39.69], [2.25, 7.65, 38.15], [-8.96, 13.04, 35.14], [-9.63, 7.02, 33.6], [2.25, 7.65, 32.05], [-8.91, 13.05, 29.1], [-9.62, 7.05, 27.62], [-0.07, 0.06, 26.12], [0.08, 8.28, 47.26], [-0.59, 2.25, 45.72], [-2.73, 2.88, 44.18], [0.1, 8.28, 41.24], [-0.58, 2.26, 39.69], [-2.71, 2.89, 38.15], [0.1, 8.28, 35.14], [-0.58, 2.26, 33.6], [-2.71, 2.89, 32.05], [0.1, 8.33, 29.06], [-0.54, 2.33, 27.6], [-2.62, 2.95, 25.95], [-4.88, 3.52, 47.26], [-3.22, 5.1, 45.72], [-5.36, 5.73, 44.18], [-4.87, 3.52, 41.24], [-3.21, 5.11, 39.69], [-5.34, 5.75, 38.15], [-4.87, 3.52, 35.14], [-3.21, 5.11, 33.6], [-5.34, 5.75, 32.05], [-4.85, 3.49, 29.01], [-3.19, 5.16, 27.54], [-5.31, 5.73, 26.0], [-7.51, 6.37, 47.26], [-5.85, 7.96, 45.72], [-7.99, 8.59, 44.18], [-7.5, 6.38, 41.24], [-5.84, 7.97, 39.69], [-7.97, 8.6, 38.15], [-7.5, 6.38, 35.14], [-5.84, 7.97, 33.6], [-7.97, 8.6, 32.05], [-7.49, 6.3, 29.07], [-5.84, 7.96, 27.58], [-7.96, 8.54, 26.01]], "relaxed_positions_A": [[0.0, 0.0, 6.5], [-2.33, 3.81, 7.2], [-2.16, 10.02, 6.78], [-0.17, 5.22, 6.78], [-1.17, 7.62, 8.75], [-10.51, 11.43, 8.7], [-1.12, 2.25, 8.88], [-3.56, 5.37, 8.88], [-11.68, 7.62, 10.89], [-2.34, 3.81, 10.94], [-2.33, 9.98, 10.86], [-0.01, 5.26, 10.86], [-1.17, 7.62, 12.89], [1.17, 3.81, 12.89], [-1.17, 2.33, 12.89], [-3.51, 5.28, 12.89], [2.34, 7.62, 14.92], [-2.34, 3.81, 14.92], [-2.34, 9.95, 14.92], [0.0, 5.28, 14.92], [-1.17, 7.62, 16.94], [1.17, 3.81, 16.94], [-1.17, 2.33, 16.94], [-3.51, 5.28, 16.94], [-9.35, 15.23, 18.93], [-2.34, 3.81, 18.92], [-2.33, 9.96, 18.96], [0.0, 5.27, 18.97], [-1.18, 7.6, 21.06], [1.17, 3.81, 21.1], [-1.16, 2.29, 20.96], [-3.51, 5.31, 20.99], [-4.66, 7.6, 23.15], [-2.35, 3.77, 22.78], [-2.22, 9.97, 22.98], [-0.15, 5.22, 23.0], [-4.67, 7.62, 6.5], [-7.01, 11.43, 7.2], [-9.17, 10.02, 6.78], [-7.18, 5.22, 6.78], [-8.18, 7.62, 8.75], [-5.84, 3.81, 8.7], [-5.79, 9.87, 8.88], [-8.23, 12.98, 8.88], [-4.67, 7.62, 10.89], [-7.01, 11.43, 10.94], [-9.34, 9.98, 10.86], [-7.02, 5.26, 10.86], [-8.18, 7.62, 12.89], [-3.51, 11.42, 12.89], [-5.84, 9.95, 12.89], [-8.18, 12.9, 12.89], [-4.67, 7.62, 14.92], [-7.01, 11.42, 14.92], [-9.35, 9.95, 14.92], [-7.01, 5.28, 14.92], [-8.18, 7.62, 16.94], [-3.51, 11.42, 16.94], [-5.84, 9.95, 16.94], [-8.18, 12.9, 16.94], [-4.67, 7.62, 18.98], [-7.0, 11.42, 18.92], [-9.35, 9.96, 18.97], [-7.01, 5.27, 18.96], [-8.16, 7.65, 21.07], [-3.5, 11.43, 21.09], [-5.83, 9.92, 21.0], [-8.18, 12.94, 20.95], [-11.66, 7.62, 22.91], [-6.99, 11.48, 22.79], [-9.2, 10.04, 23.01], [-7.12, 5.28, 22.96], [-10.15, 9.23, 47.24], [-8.49, 10.82, 45.7], [1.05, 3.84, 44.15], [-10.14, 9.24, 41.21], [-8.48, 10.83, 39.67], [1.07, 3.85, 38.12], [-10.14, 9.24, 35.12], [-8.48, 10.83, 33.58], [1.07, 3.85, 32.03], [-10.1, 9.25, 29.1], [-8.48, 10.82, 27.49], [1.09, 3.86, 25.94], [-1.1, 4.47, 47.24], [0.56, 6.06, 45.7], [-1.58, 6.69, 44.15], [-1.08, 4.48, 41.21], [0.58, 6.07, 39.67], [-1.56, 6.7, 38.12], [-1.08, 4.48, 35.12], [0.58, 6.07, 33.58], [-1.56, 6.7, 32.03], [-1.1, 4.52, 29.1], [0.59, 6.04, 27.54], [-1.55, 6.73, 25.92], [-3.73, 7.33, 47.24], [-2.07, 8.92, 45.7], [-4.2, 9.55, 44.15], [-3.71, 7.34, 41.21], [-2.05, 8.93, 39.67], [-4.19, 9.56, 38.12], [-3.71, 7.34, 35.12], [-2.05, 8.93, 33.58], [-4.19, 9.56, 32.03], [-3.69, 7.36, 29.06], [-2.05, 8.89, 27.45], [-4.22, 9.54, 25.92], [-6.36, 10.19, 47.24], [-4.69, 11.77, 45.7], [-6.83, 12.4, 44.15], [-6.34, 10.19, 41.21], [-4.68, 11.78, 39.67], [-6.82, 12.42, 38.12], [-6.34, 10.19, 35.12], [-4.68, 11.78, 33.58], [-6.82, 12.42, 32.03], [-6.33, 10.22, 29.03], [-4.67, 11.74, 27.44], [-6.86, 12.37, 25.9], [-8.98, 13.04, 47.24], [-9.66, 7.01, 45.7], [2.22, 7.64, 44.15], [-8.97, 13.05, 41.21], [-9.65, 7.02, 39.67], [2.24, 7.66, 38.12], [-8.97, 13.05, 35.12], [-9.65, 7.02, 33.58], [2.24, 7.66, 32.03], [-8.93, 13.05, 29.08], [-9.62, 7.04, 27.59], [-0.07, 0.05, 26.09], [0.07, 8.28, 47.24], [-0.61, 2.25, 45.7], [-2.74, 2.88, 44.15], [0.09, 8.29, 41.21], [-0.59, 2.26, 39.67], [-2.73, 2.9, 38.12], [0.09, 8.29, 35.12], [-0.59, 2.26, 33.58], [-2.73, 2.9, 32.03], [0.09, 8.31, 29.03], [-0.55, 2.32, 27.56], [-2.63, 2.93, 25.91], [-4.9, 3.52, 47.24], [-3.23, 5.11, 45.7], [-5.37, 5.74, 44.15], [-4.88, 3.53, 41.21], [-3.22, 5.12, 39.67], [-5.35, 5.75, 38.12], [-4.88, 3.53, 35.12], [-3.22, 5.12, 33.58], [-5.35, 5.75, 32.03], [-4.86, 3.48, 28.98], [-3.2, 5.15, 27.51], [-5.31, 5.71, 25.93], [-7.52, 6.38, 47.24], [-5.86, 7.96, 45.7], [-8.0, 8.6, 44.15], [-7.51, 6.39, 41.21], [-5.85, 7.97, 39.67], [-7.98, 8.61, 38.12], [-7.51, 6.39, 35.12], [-5.85, 7.97, 33.58], [-7.98, 8.61, 32.03], [-7.47, 6.3, 29.04], [-5.84, 7.97, 27.52], [-7.97, 8.53, 25.96]], "largest_force_eV_per_A": 0.014}, "run_times": ["structure search with the learned potential PET-MAD and D3 (168 atoms): 350 s on 16 vCPUs (AMD EPYC).", "r²SCAN+rVV10 potentials and edges of a bulk crystal in our DFT code, 2 runs (3 to 4 atoms): 5 to 6 s each on 16 vCPUs (Intel Xeon).", "HSE06 band edges of a bulk crystal in our DFT code, 2 runs (3 to 4 atoms): 6 to 7 s each on 16 vCPUs (AMD EPYC).", "r²SCAN+rVV10 relaxation of a slab in our DFT code, 3 runs (72 to 168 atoms): 29 to 1,162 s each on 16 vCPUs (AMD EPYC, Intel Xeon).", "r²SCAN+rVV10 single point of a slab in our DFT code, 3 runs (72 to 168 atoms): 88 to 475 s each on 16 vCPUs (AMD EPYC, Intel Xeon)."]}